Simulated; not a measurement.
{"formula": "Mg2Ir3PtSi4", "space_group": "P-4m2", "property": "plasma frequency and Fermi velocity", "method": {"name": "r²SCAN", "program": "The DFT code and BoltzTraP2 26.3.1", "known_error": "In our tests on 28 metals, its plasma frequencies missed the measured ones by 13% in the median and were mostly too high, most of all in the magnets Fe and FeSn, at 1.7 and 2.6 times the measured."}, "notes": ["BoltzTraP2 interpolated the bands from 819 irreducible k-points. The sums over the Fermi surface are at 300 K, without spin–orbit coupling. The plasma frequency is Drude's, unscreened. All electrons are taken to have one mean free path λ, which isn't calculated. Correlations that make electrons heavier are left out."], "structure": {"cell": {"a": 3.907, "c": 10.349}, "sites": [["Mg", "2g", 0, 0.5, 0.2537], ["Pt", "1a", 0, 0, 0], ["Ir", "1b", 0.5, 0.5, 0], ["Ir", "2g", 0, 0.5, 0.6367], ["Si", "1c", 0.5, 0.5, 0.5], ["Si", "1d", 0, 0, 0.5], ["Si", "2g", 0, 0.5, 0.8637]], "relaxed_in": "r²SCAN", "starting_structure": "a guess, made by putting other elements into a known structure and scaling its cell"}, "values": {"plasma_frequency_eV": 4.08, "rms_fermi_velocity_1e5_m_per_s": 5.33, "resistivity_times_mean_free_path_1e-16_ohm_m2": 16.6, "lowest_plasma_frequency_eV": 2.91, "highest_plasma_frequency_eV": 4.56, "resistivity_times_mean_free_path_along_best_axis_1e-16_ohm_m2": 13.4, "resistivity_times_mean_free_path_along_worst_axis_1e-16_ohm_m2": 32.2}, "ground_state": {"method": "r²SCAN", "program": "dft", "energy_above_hull_meV_per_atom": 67, "magnetic_order": "none"}, "notes_on_the_results": {"notes": ["The plasma frequency is 4.56 eV in the ab plane and 2.91 along c, with a root mean square of 4.08. On their own k-mesh, these sums have 0.35 states per eV and atom at the Fermi level.", "The resistivity times λ is 13.4 × 10⁻¹⁶ Ω m² in the ab plane and 32.2 along c, with a harmonic mean of 16.6."]}, "run_times": {"this_property": ["r²SCAN single point with band energies (10 atoms, 294 k-points, bands at 56 k-points): 24 s on 4 vCPUs (AMD EPYC).", "r²SCAN single point with band energies, 6 runs (10 atoms, 294 k-points): from 10 s (bands at 140 k-points) to 23 s (bands at 320 k-points) on 16 vCPUs (AMD EPYC), summing to 1.8 min.", "BoltzTraP2, band interpolation and Boltzmann transport, 4 runs (10 atoms, 6 bands): from 6 s (140 irreducible k-points) to 18 s (819 irreducible k-points) on 4 vCPUs (AMD EPYC), summing to 41 s.", "Together these used 33 vCPU-minutes."]}}